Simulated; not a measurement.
{"formula": "YSbAt6", "space_group": "C2", "property": "relaxed structure and formation energy", "method": {"name": "r²SCAN+rVV10", "program": "our DFT code", "known_error": "On layered crystals in our tests, it missed measured formation enthalpies by 0.08 eV per atom and volumes by 1.9% on average."}, "notes": ["A learned potential took the relaxation's first steps, and DFT finished it. No distortion of lower symmetry was looked for, except any that an order of spins or orbitals brings, so the crystal may be unstable against one.", "The values with spin–orbit coupling rest on a further run, with no atom moved. All the others leave it out. In our tests on six compounds, our DFT code and VASP differed by 0.01 eV per atom on average in the coupling's effect on the formation energy.", "The hull is built from a list of measured and predicted phases of these elements, in the same method. Most of those were relaxed by a learned potential and then loosely by DFT, which in a few left the potential's cell as it was.", "A label such as At1 counts that element's sites, in the structure's order.", "Our list of phases has no other structure of this formula, so none was compared.", "Nearly all the compounds of At from which the hull is built are copies of like elements' compounds, so a missing competing phase is likelier than usual.", "Spin–orbit coupling, left out unless a result names it, is strong in At. In our r²SCAN tests it raised four astatides' formation energies by 0.2 eV per At atom, lowered KAtF₄'s by as much, and narrowed the astatides' gaps by up to 0.9 eV.", "Astatine has no stable isotope, so this crystal is radioactive.", "The gap in r²SCAN+rVV10 is typically 20 to 30% too narrow, by our tests.", "With spin–orbit coupling a gap in r²SCAN+rVV10 is usually too narrow, so it needn't be nearer the real one than the gap without."], "values": {"formation_energy_eV_per_atom": -0.775, "energy_above_hull_meV_per_atom": 6, "band_gap_eV": 2.14, "gap_is_direct": false, "least_direct_gap_eV": 2.26, "density_g_per_cm3": 6.81, "volume_Å3_per_atom": 44.85, "magnetic_order": "none", "formation_energy_with_spin_orbit_eV_per_atom": -0.658, "band_gap_with_spin_orbit_eV": 1.59, "least_direct_gap_with_spin_orbit_eV": 1.75, "dimensions_of_bonding": 2, "is_polar": true, "nearest_neighbours_Å": {"Sb–At": 3.11, "Y–At": 3.11}, "neighbours": {"Y": "6 At (2 at 3.11 and 4 at 3.12 Å) [YAt₆ octahedron]", "Sb": "6 At (2 at 3.11, 2 at 3.12 and 2 at 3.13 Å) [SbAt₆ octahedron]", "At1": "1 Y at 3.12 Å and 1 Sb at 3.13 Å", "At2": "1 Y at 3.11 Å and 1 Sb at 3.12 Å", "At3": "1 Sb at 3.11 Å and 1 Y at 3.12 Å"}, "lowest_mixture_of_other_formulas": [{"formula": "SbAt3", "space_group": "R-3", "share_of_atoms": 0.5, "formation_energy_eV_per_atom": -0.224, "structure_is_by_analogy": true}, {"formula": "YAt3", "space_group": "R-3", "share_of_atoms": 0.5, "formation_energy_eV_per_atom": -1.338, "structure_is_by_analogy": true}], "energy_above_that_mixture_meV_per_atom": 6}, "structure": {"cell": {"a": 7.635, "b": 13.217, "c": 7.545, "beta": 109.52}, "sites": [["Y", "2a", 0, 0, 0], ["Sb", "2a", 0, 0.334, 0], ["At", "4c", 0.253, 0.6663, 0.7408], ["At", "4c", 0.2483, 0.3345, 0.7458], ["At", "4c", 0.2512, 0.4988, 0.2548]], "relaxed_in": "r²SCAN+rVV10", "before_relaxation": {"source": "a guess, made by putting other elements into another crystal's structure, with its cell estimated from like compounds, by learned potentials and a fit to DFT's volumes", "space_group": "C2", "cell": {"a": 7.606, "b": 13.145, "c": 7.836, "beta": 108.65}, "sites": [["Y", "2a", 0, 0, 0], ["Sb", "2a", 0, 0.3353, 0], ["At", "4c", 0.2439, 0.6678, 0.7459], ["At", "4c", 0.2495, 0.3322, 0.7433], ["At", "4c", 0.2497, 0.5034, 0.2556]]}}, "notes_on_the_results": {"notes": ["The strongest bonds, judged by their lengths, form layers, and the shortest contact between those is At–At at 4.28 Å.", "The formation energy is relative to hcp Y (ferromagnetic in r²SCAN+rVV10, unlike the real metal; the moments lower that metal by about 40 meV per Y atom), rhombohedral Sb and solid At₂ (a calculated form, as the solid has never been made).", "The relaxed crystal is itself among the listed phases, one built by analogy with a form of YSbI₆.", "No moments survive from a start with parallel spins.", "The band gap is indirect, from a point near k = (0.22, 0.22, 0.18) to the zone-boundary point k = (0.5, 0.5, −0.5). The least direct gap lies at a point near k = (0.24, 0, 0.28). Here k is in the reciprocal axes of the conventional cell."]}, "run_times": {"relaxation_and_ground_state": ["The learned potential PET-MAD, first guess at the structure, which DFT may not use (8 atoms): 13 s on 4 vCPUs (AMD EPYC).", "Our DFT code, r²SCAN+rVV10 single point, 2 runs (8 atoms, 3×3×3 k-mesh): 49 s and 2.4 min (spin-polarised) on 4 vCPUs (Intel Xeon).", "Our DFT code, r²SCAN+rVV10 relaxation (8 atoms, 3×3×3 k-mesh, 31 steps): 23 min on 4 vCPUs (Intel Xeon).", "Our DFT code, r²SCAN+rVV10 relaxation (8 atoms, 5×5×5 k-mesh, 10 steps): 5.2 min on 16 vCPUs (Intel Xeon).", "Our DFT code, r²SCAN+rVV10 single point with band energies, 2 runs (8 atoms, 3×3×3 k-mesh, bands at 78 k-points): 33 to 36 s each on 16 vCPUs (Intel Xeon).", "Our DFT code, r²SCAN+rVV10 single point with band energies (8 atoms, 3×3×3 k-mesh, bands at 44 k-points): 2.3 min on 4 vCPUs (Intel Xeon).", "Our DFT code, r²SCAN+rVV10+SOC single point with band energies, 2 runs (8 atoms, 3×3×3 k-mesh): 57 s (bands at 13 k-points) and 29 min (with a search for the band edges over many further k-points) on 16 vCPUs (Intel Xeon).", "Together these used 12 vCPU-hours."]}}